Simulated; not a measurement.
{"series": "Adsorption of the compounds MF6 on hydroxylated hexagonal La₂O₃(0001), with 10.0 OH per nm²", "what_changes": "the central atom M", "about": "These values are gathered from the members' own records, and the series may have further members that aren't given here. A pair of members is compared in the methods that have both. The methods disagree on it if two put it in opposite orders, each by more than any stated margin, and it's otherwise too close to tell if one is within that margin. Signs are counted likewise. A percentage is null where the mean size is within the margin. Agreement between methods doesn't show that they're right.", "quantities": [{"quantity": "adsorption energy, in eV", "methods_and_checks": ["Plane-wave PAW DFT, with one adsorbate in a periodic slab's cell. A learned potential proposed the poses, r²SCAN+rVV10 relaxed the best, and the other functionals took its lowest structure, which they relaxed again on metals and left as it was elsewhere, so another form may be lower in them. Each value is for the lowest structure found in which the adsorbate stays whole, counted from the clean slab and the free adsorbate, and is negative for binding. A member that reacted in every start, or in effect in its lowest structure, is missing. Reactions weren't searched for and no barrier was calculated, so a member with no remark on a lower product may be only metastable too. Members can also differ in their cell, as each one's coverage shows, and unlike surfaces in their slab's thickness and in how fully they're ended."], "members": [{"member": "SF6", "note": "0.8 per nm²; F partly bonded to the surface's La at 3.15 Å; counted from a metastable form of the clean slab; the search also met a lower product of a reaction, at -1.89 eV in r²SCAN+rVV10; its class is unchecked against measurements", "r²SCAN+rVV10": -0.38, "rev-vdW-DF2": -0.23, "RPBE-D3": -0.25, "HSE06-D3": -0.35, "ωB97M-V": -0.35}, {"member": "MoF6", "note": "0.8 per nm²; Mo bonded to the surface's O at 1.75 Å, hydrogen-bonded, with 1 O–H bond of the slab opened; counted from a metastable form of the clean slab; its class is unchecked against measurements", "r²SCAN+rVV10": -3.59, "rev-vdW-DF2": -3.1, "RPBE-D3": -2.85, "HSE06-D3": -3.62, "ωB97M-V": -3.54}, {"member": "WF6", "note": "0.8 per nm²; W bonded to the surface's O at 1.73 Å, hydrogen-bonded, with 1 W–F bond much stretched, with 2 La–O and 1 O–H bonds of the slab opened; counted from a metastable form of the clean slab; its class is unchecked against measurements; its own record has a doubt", "r²SCAN+rVV10": -3.71, "rev-vdW-DF2": -3.17, "RPBE-D3": -2.76, "HSE06-D3": -3.71, "ωB97M-V": -3.73}], "agreement": {"margin": 0.05, "all methods": {"on_each_member's_sign": {"agree": 3, "disagree": 0}, "on_each_pair's_order": {"agree": 2, "disagree": 1}}, "rev-vdW-DF2 against r²SCAN+rVV10": {"on_each_member's_sign": {"agree": 3, "disagree": 0}, "on_each_pair's_order": {"agree": 3, "disagree": 0}, "mean_difference": 0.393, "mean_absolute_difference_as_percent_of_the_mean_size": 15.4, "mean_absolute_difference_in_changes_between_members_as_percent_of_their_mean_size": 11.7}, "RPBE-D3 against r²SCAN+rVV10": {"on_each_member's_sign": {"agree": 3, "disagree": 0}, "on_each_pair's_order": {"agree": 2, "disagree": 1}, "mean_difference": 0.607, "mean_absolute_difference_as_percent_of_the_mean_size": 23.7, "mean_absolute_difference_in_changes_between_members_as_percent_of_their_mean_size": 24.6}, "HSE06-D3 against r²SCAN+rVV10": {"on_each_member's_sign": {"agree": 3, "disagree": 0}, "on_each_pair's_order": {"agree": 3, "disagree": 0}, "mean_difference": 0.0, "mean_absolute_difference_as_percent_of_the_mean_size": 0.8, "mean_absolute_difference_in_changes_between_members_as_percent_of_their_mean_size": 1.8}, "ωB97M-V against r²SCAN+rVV10": {"on_each_member's_sign": {"agree": 3, "disagree": 0}, "on_each_pair's_order": {"agree": 3, "disagree": 0}, "mean_difference": 0.02, "mean_absolute_difference_as_percent_of_the_mean_size": 1.3, "mean_absolute_difference_in_changes_between_members_as_percent_of_their_mean_size": 2.1}}}]}